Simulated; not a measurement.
{"material": "I4₁md NbAs(103) on Pnma ThSe₂(001)", "family": "metals on semiconductors and insulators", "design": {"substrate": "ThSe2", "film": "NbAs", "fit": 1}, "method": "One abrupt interface between two stoichiometric slabs in vacuum, at 0 K, with the film strained to the substrate. Indices are on the axes of each space group's standard setting. Each crystal was relaxed beforehand in r²SCAN+rVV10 in VASP. The learned potential PET-MAD ranked its faces and endings, and with D3 chose the arrangement, and but for magnetic metals and some other magnets set the film's thinning and inner displacements and each slab's far face, which DFT holds as they are. r²SCAN+rVV10 in our DFT code (PAW, 480 eV, dipole correction) relaxed up to 6 Å on each side of the interface, and the same atoms of each slab alone, for up to three pairs of endings. The values are those of the pair with the highest work of separation less the cost of its two cuts, which is the potential's less what the bare slabs gain in DFT. Band edges are those of the unstrained bulk crystals in HSE06, plus any spin–orbit shift from r²SCAN in VASP, lined up by the atoms' potentials in each slab's middle, and followed to the interface along any field there.", "check_against_measurements": {"summary": "The barriers were compared with published measurements on 249 pairs, whatever face was measured and with a pair's two barriers related by its measured gap, and were 0.45 eV off for electrons and 0.53 for holes (root mean square), with the largest misses on wide gaps. Their differences between two substrates under one metal beat predicting none, though for electrons only narrowly without the gaps of over 5 eV, but those between two metals on one substrate didn't: they were 0.44 eV off against 0.38, though 70% of those measured at 0.2 eV or more had the right sign. The works were compared with those of 62 pairs, mostly from liquid drops on ceramics or glass and then raised by 28% (the median by which the solid metals' calculated surface energies exceed their liquids' measured surface tensions), and were 0.76 J/m² too high on average, most of all on nitrides, SiC and diamond, and their differences were worse than predicting none (1.04 against 0.54 J/m²). The dipole is unchecked. Where two metals' barriers were calculated to differ by 0.65 eV or more, the measured difference was typically a third of that, so a ranking of metals is the calculation's, and may not hold in real contacts. The 25 electron barriers that were calculated at 0.6 eV or less, with 1.5 eV or more for holes, were 0.5 eV too low on average. About a fifth of the library was added after this comparison: most of its magnets, ordered alloys and semimetals, every crystal of over 24 atoms, and those with Pr, Nd or a noble gas. Eleven electron barriers with those metals, seven of them Cr's, were then 0.77 eV off, or 0.43 without Cr on BN, which was 2.2 eV too low. Three more were stopped unfinished.", "properties": {"electron barrier": {"bar": "missed, with an error in a change of substrate of 0.63 eV, against a bar of 0.40 and 1.31 for predicting no change", "least_change_taken_as_resolved": "0.65 eV"}, "hole barrier": {"bar": "missed, with an error in a change of substrate of 0.80 eV, against a bar of 0.40 and 1.71 for predicting no change", "least_change_taken_as_resolved": "0.8 eV"}}, "failed": {"a barrier's change between two metals on one substrate": "an error of 0.44 eV, against a bar of 0.40 and 0.38 for predicting no change", "work of separation": "an error in a change of 1.04 J/m², against a bar of 0.45 and 0.54 for predicting no change"}}, "known_limit": "Against measurements of liquid metals on crystals with a gap, this method's works of separation did worse than predicting no change. They are those of ideal, clean faces, and can be many times the measured ones, above all on diamond, SiC and nitrides.", "warnings": ["Nothing tests how far the two crystals would react in time, or whether this interface could be grown. Other faces, endings or oxygen contents can give very different values."], "substrate": {"formula": "ThSe2", "space_group": "Pnma", "lattice_lengths_A": [7.611, 4.432, 9.085], "face": "(001)", "cells_in_the_ending": 1, "outer_planes_before_relaxing": "Se, Th at 0.4 Å, Se at 0.9 Å, Se at 2.1 Å", "on_the_relaxed_bare_face": "each element's outermost atom lies at a depth of 0.0 Å for Se and 0.9 Å for Th", "hse06_gap_eV": 1.05, "r2scan_rvv10_gap_without_spin_orbit_coupling_eV": 0.93, "spin_orbit_coupling_included": true, "bare_ionisation_energy_eV": 5.01, "bare_electron_affinity_eV": 3.96}, "film": {"formula": "NbAs", "space_group": "I4_1md", "lattice_lengths_A": [3.454, 3.454, 11.718], "face": "(103)", "cells_in_the_ending": 1, "outer_planes_before_relaxing": "As, NbAs at 0.7 Å, Nb at 1.3 Å, As at 2.6 Å", "on_the_relaxed_bare_face": "each element's outermost atom lies at a depth of 0.0 Å for As and 0.9 Å for Nb", "note": "The lattice lengths are the unstrained crystal's, and the bare levels the strained film's.", "bare_work_function_eV": 4.92}, "fit": "5 cells of NbAs(103) on 4 of ThSe₂(001), with [35-1] along [1-20], in 134.9 Å² and 220 atoms; the film is strained by +2.7% and −2.7% in the plane and −0.3% along its normal", "values": {"electron_barrier_eV": 0.61, "hole_barrier_eV": 0.44, "work_of_separation_J_per_m2": 1.08, "shortest_distance_across_A": 2.65, "interface_dipole_eV": 0.35}, "standard_errors": {}, "definitions": {"electron_barrier_eV": "The substrate's conduction edge less the Fermi level.", "hole_barrier_eV": "The Fermi level less the substrate's valence edge.", "work_of_separation_J_per_m2": "The energy to part the interface into two relaxed slabs, with the film still strained.", "shortest_distance_across_A": "The shortest distance between an atom of the substrate and one of the film.", "interface_dipole_eV": "How far joining raises the film's levels against the substrate's, from where a common vacuum level puts them."}, "search": ["the learned potential PET-MAD, with D3's dispersion, relaxed 32 placings, and has a work of separation of 1.38 J/m² for this one", "ThSe₂ ends, before relaxing and in one cell of its face, in Se, Th at 0.4 Å, Se at 0.9 Å, Se at 2.1 Å", "NbAs ends, before relaxing and in one cell of its face, in As, NbAs at 0.7 Å, Nb at 1.3 Å, As at 2.6 Å"], "other_endings": [], "bonding": "shortest distance across 2.65 Å (Nb–Se, the film's atom first); contacts within 1.17 times their covalent radii and 0.7 Å of both atoms' shortest: Nb–Se 3.7 per nm² at 2.65–2.84 Å, As–Th 4.4 per nm² at 2.92–3.26 Å", "structure": {"cell_A": [[8.865, 7.611, 0.0], [-8.865, 7.611, 0.0], [0.0, 0.0, 48.0]], "symbols": "Se Th Se Se Th Se Se Th Se Se Th Se Se Th Se Se Th Se Se Th Se Se Th Se Se Th Se Se Th Se Se Th Se Se Th Se Se Th Se Se Th Se Se Th Se Se Th Se Se Th Se Se Th Se Se Th Se Se Th Se Se Th Se Se Th Se Se Th Se Se Th Se Se Th Se Se Th Se Se Th Se Se Th Se Se Th Se Se Th Se Se Th Se Se Th Se Se Th Se Se Th Se Se Th Se Se Th Se Se Th Se Se Th Se Se Th Se Se Th Se Nb Nb As As Nb Nb As As Nb Nb As As Nb Nb As As Nb Nb As As Nb Nb As As Nb Nb As As Nb Nb As As Nb Nb As As Nb Nb As As Nb Nb As As Nb Nb As As Nb Nb As As Nb Nb As As Nb Nb As As Nb Nb As As Nb Nb As As Nb Nb As As Nb Nb As As Nb Nb As As Nb Nb As As Nb Nb As As Nb Nb As As Nb Nb As As Nb Nb As As", "substrate_atoms": 120, "positions_from_the_learned_potential_A": [[-1.11, 11.05, 6.52], [-3.32, 9.58, 7.56], [5.54, 6.5, 7.53], [-1.11, 8.62, 9.15], [-1.1, 13.37, 9.39], [-3.32, 11.27, 9.93], [5.54, 7.39, 11.49], [-1.11, 9.53, 11.88], [-1.11, 12.48, 12.34], [-3.32, 10.35, 13.62], [5.54, 5.69, 14.08], [-1.11, 7.83, 14.48], [-1.11, 11.63, 16.03], [-3.32, 9.5, 16.42], [5.54, 6.54, 16.89], [-1.11, 8.68, 18.16], [-1.11, 13.33, 18.63], [-3.32, 11.2, 19.02], [5.54, 7.39, 20.58], [-1.11, 9.53, 20.97], [-1.11, 12.48, 21.43], [-3.32, 10.35, 22.71], [5.54, 5.69, 23.17], [-1.08, 7.84, 23.52], [-1.1, 11.65, 24.99], [-3.28, 9.56, 25.64], [5.38, 6.68, 25.89], [-1.05, 8.84, 27.47], [-1.2, 13.44, 27.35], [-3.29, 11.54, 28.16], [3.33, 3.44, 6.52], [1.11, 1.97, 7.56], [1.11, 6.5, 7.53], [-5.54, 8.62, 9.15], [3.33, 5.76, 9.39], [1.11, 3.66, 9.93], [1.11, 7.39, 11.49], [-5.54, 9.53, 11.88], [3.32, 4.87, 12.34], [1.11, 2.74, 13.62], [1.11, 5.69, 14.08], [-5.54, 7.83, 14.48], [3.32, 4.02, 16.03], [1.11, 1.89, 16.42], [1.11, 6.54, 16.89], [-5.54, 8.68, 18.16], [3.32, 5.72, 18.63], [1.11, 3.59, 19.02], [1.11, 7.39, 20.58], [-5.54, 9.53, 20.97], [3.32, 4.87, 21.43], [1.11, 2.74, 22.71], [1.11, 5.69, 23.17], [-5.52, 7.82, 23.56], [3.3, 4.03, 25.14], [1.12, 1.94, 25.62], [1.11, 6.64, 25.89], [-5.49, 8.8, 27.4], [3.22, 5.85, 27.63], [1.11, 3.79, 28.5], [3.33, 11.05, 6.52], [1.11, 9.58, 7.56], [1.11, 14.11, 7.53], [3.33, 8.62, 9.15], [-5.53, 5.76, 9.39], [1.11, 11.27, 9.93], [-7.76, 7.39, 11.49], [3.32, 9.53, 11.88], [-5.54, 4.87, 12.34], [1.11, 10.35, 13.62], [1.11, 13.31, 14.08], [3.32, 7.83, 14.48], [3.32, 11.63, 16.03], [1.11, 9.5, 16.42], [1.11, 14.15, 16.89], [3.32, 8.68, 18.16], [-5.54, 5.72, 18.63], [1.11, 11.2, 19.02], [-7.76, 7.39, 20.58], [3.32, 9.53, 20.97], [-5.54, 4.87, 21.43], [1.11, 10.35, 22.71], [1.11, 13.31, 23.17], [3.3, 7.84, 23.52], [3.33, 11.65, 24.99], [1.12, 9.53, 25.62], [-7.75, 6.7, 25.88], [3.28, 8.84, 27.47], [-5.45, 5.83, 27.35], [1.11, 11.63, 28.04], [-1.11, 3.44, 6.52], [5.54, 9.58, 7.56], [-3.32, 6.5, 7.53], [-1.11, 1.01, 9.15], [-1.1, 5.76, 9.39], [-3.32, 3.66, 9.93], [-3.33, 7.39, 11.49], [-1.11, 1.92, 11.88], [-1.11, 4.87, 12.34], [5.54, 10.35, 13.62], [-3.32, 5.69, 14.08], [7.76, 7.83, 14.48], [-1.11, 4.02, 16.03], [5.54, 9.5, 16.42], [-3.32, 6.54, 16.89], [-1.11, 1.07, 18.16], [-1.11, 5.72, 18.63], [-3.32, 3.59, 19.02], [-3.32, 7.39, 20.58], [-1.11, 1.92, 20.97], [-1.11, 4.87, 21.43], [5.54, 10.35, 22.71], [-3.32, 5.69, 23.17], [7.73, 7.82, 23.56], [-1.07, 4.02, 25.14], [5.53, 9.56, 25.63], [-3.15, 6.68, 25.89], [-1.14, 1.19, 27.4], [-1.01, 5.84, 27.63], [-3.35, 3.92, 28.16], [-0.66, 14.09, 41.2], [-2.43, 3.12, 40.88], [6.43, 8.33, 41.48], [-2.43, 12.45, 40.41], [-0.66, 0.94, 39.31], [-0.66, 13.01, 38.49], [-2.44, 2.76, 38.43], [6.43, 7.23, 37.82], [-0.66, 3.22, 36.55], [8.2, 7.62, 35.9], [-0.66, 12.65, 35.89], [6.43, 9.43, 35.22], [-2.44, 13.06, 33.98], [-0.66, 2.23, 33.31], [8.2, 7.27, 33.35], [-0.66, 11.67, 32.6], [6.41, 7.7, 31.47], [-2.49, 12.04, 30.74], [-0.68, 1.87, 30.72], [-0.69, 13.87, 30.18], [-5.98, 6.48, 41.2], [1.11, 3.12, 40.88], [-7.75, 8.33, 41.48], [1.11, 12.45, 40.41], [-5.98, 8.55, 39.31], [-5.98, 5.4, 38.49], [1.11, 2.76, 38.43], [-7.75, 7.23, 37.82], [2.88, 3.22, 36.55], [-5.98, 7.62, 35.9], [2.88, 12.65, 35.89], [1.11, 1.81, 35.22], [1.11, 13.05, 33.98], [-5.98, 9.84, 33.31], [-5.98, 7.27, 33.35], [2.89, 11.67, 32.61], [-7.75, 7.7, 31.46], [1.11, 12.05, 30.69], [-5.96, 9.48, 30.72], [-5.96, 6.26, 30.18], [-2.43, 6.48, 41.2], [-4.21, 10.73, 40.88], [-4.2, 8.33, 41.48], [-4.21, 4.84, 40.41], [-2.43, 8.55, 39.31], [-2.43, 5.4, 38.49], [-4.21, 10.37, 38.43], [-4.21, 7.23, 37.82], [-2.44, 10.83, 36.55], [-2.43, 7.62, 35.9], [-2.44, 5.04, 35.89], [-4.21, 9.43, 35.22], [-4.2, 5.45, 33.98], [-2.44, 9.86, 33.3], [-2.43, 7.28, 33.35], [-2.42, 4.06, 32.62], [-4.19, 7.7, 31.47], [-4.15, 4.43, 30.74], [-2.43, 9.49, 30.72], [-2.4, 6.28, 30.16], [4.66, 6.48, 41.2], [2.89, 10.73, 40.88], [2.89, 8.33, 41.48], [2.89, 4.84, 40.41], [4.66, 8.55, 39.31], [4.66, 5.4, 38.49], [2.88, 10.37, 38.43], [2.88, 7.23, 37.82], [4.66, 10.83, 36.55], [4.66, 7.62, 35.9], [4.66, 5.04, 35.89], [2.88, 9.43, 35.22], [2.89, 5.46, 33.98], [4.66, 9.86, 33.3], [4.65, 7.28, 33.35], [4.64, 4.06, 32.62], [2.88, 7.72, 31.46], [2.75, 4.45, 30.77], [4.65, 9.49, 30.72], [4.62, 6.28, 30.16], [1.11, 6.48, 41.2], [-0.66, 10.73, 40.88], [-0.66, 8.33, 41.48], [-0.66, 4.84, 40.41], [1.11, 8.55, 39.31], [1.11, 5.4, 38.49], [-0.66, 10.37, 38.43], [-0.66, 7.23, 37.82], [1.11, 10.83, 36.55], [1.11, 7.62, 35.9], [1.11, 5.04, 35.89], [-0.66, 9.43, 35.22], [-0.66, 5.46, 33.98], [1.11, 9.86, 33.29], [1.11, 7.28, 33.35], [1.11, 4.05, 32.69], [-0.65, 7.72, 31.46], [-0.53, 4.45, 30.76], [1.11, 9.5, 30.72], [1.11, 6.43, 29.99]], "relaxed_positions_A": [[-1.11, 11.05, 6.52], [-3.32, 9.58, 7.56], [5.54, 6.5, 7.53], [-1.11, 8.62, 9.15], [-1.1, 13.37, 9.39], [-3.32, 11.27, 9.93], [5.54, 7.39, 11.49], [-1.11, 9.53, 11.88], [-1.11, 12.48, 12.34], [-3.32, 10.35, 13.62], [5.54, 5.69, 14.08], [-1.11, 7.83, 14.48], [-1.11, 11.63, 16.03], [-3.32, 9.5, 16.42], [5.54, 6.54, 16.89], [-1.11, 8.68, 18.16], [-1.11, 13.33, 18.63], [-3.32, 11.2, 19.02], [5.54, 7.39, 20.58], [-1.11, 9.53, 20.97], [-1.11, 12.48, 21.43], [-3.32, 10.35, 22.71], [5.54, 5.69, 23.17], [-1.09, 7.84, 23.54], [-1.11, 11.64, 25.05], [-3.29, 9.51, 25.61], [5.42, 6.64, 25.9], [-1.07, 8.81, 27.44], [-1.16, 13.45, 27.4], [-3.28, 11.55, 28.25], [3.33, 3.44, 6.52], [1.11, 1.97, 7.56], [1.11, 6.5, 7.53], [-5.54, 8.62, 9.15], [3.33, 5.76, 9.39], [1.11, 3.66, 9.93], [1.11, 7.39, 11.49], [-5.54, 9.53, 11.88], [3.32, 4.87, 12.34], [1.11, 2.74, 13.62], [1.11, 5.69, 14.08], [-5.54, 7.83, 14.48], [3.32, 4.02, 16.03], [1.11, 1.89, 16.42], [1.11, 6.54, 16.89], [-5.54, 8.68, 18.16], [3.32, 5.72, 18.63], [1.11, 3.59, 19.02], [1.11, 7.39, 20.58], [-5.54, 9.53, 20.97], [3.32, 4.87, 21.43], [1.11, 2.74, 22.71], [1.11, 5.69, 23.17], [-5.52, 7.83, 23.56], [3.3, 4.01, 25.16], [1.11, 1.9, 25.58], [1.11, 6.62, 25.9], [-5.51, 8.78, 27.39], [3.24, 5.83, 27.62], [1.11, 3.79, 28.58], [3.33, 11.05, 6.52], [1.11, 9.58, 7.56], [1.11, 14.11, 7.53], [3.33, 8.62, 9.15], [-5.53, 5.76, 9.39], [1.11, 11.27, 9.93], [-7.76, 7.39, 11.49], [3.32, 9.53, 11.88], [-5.54, 4.87, 12.34], [1.11, 10.35, 13.62], [1.11, 13.31, 14.08], [3.32, 7.83, 14.48], [3.32, 11.63, 16.03], [1.11, 9.5, 16.42], [1.11, 14.15, 16.89], [3.32, 8.68, 18.16], [-5.54, 5.72, 18.63], [1.11, 11.2, 19.02], [-7.76, 7.39, 20.58], [3.32, 9.53, 20.97], [-5.54, 4.87, 21.43], [1.11, 10.35, 22.71], [1.11, 13.31, 23.17], [3.31, 7.84, 23.54], [3.33, 11.64, 25.05], [1.11, 9.49, 25.6], [-7.76, 6.66, 25.88], [3.29, 8.81, 27.44], [-5.48, 5.84, 27.4], [1.11, 11.63, 28.14], [-1.11, 3.44, 6.52], [5.54, 9.58, 7.56], [-3.32, 6.5, 7.53], [-1.11, 1.01, 9.15], [-1.1, 5.76, 9.39], [-3.32, 3.66, 9.93], [-3.33, 7.39, 11.49], [-1.11, 1.92, 11.88], [-1.11, 4.87, 12.34], [5.54, 10.35, 13.62], [-3.32, 5.69, 14.08], [7.76, 7.83, 14.48], [-1.11, 4.02, 16.03], [5.54, 9.5, 16.42], [-3.32, 6.54, 16.89], [-1.11, 1.07, 18.16], [-1.11, 5.72, 18.63], [-3.32, 3.59, 19.02], [-3.32, 7.39, 20.58], [-1.11, 1.92, 20.97], [-1.11, 4.87, 21.43], [5.54, 10.35, 22.71], [-3.32, 5.69, 23.17], [7.74, 7.83, 23.56], [-1.08, 4.01, 25.16], [5.51, 9.51, 25.61], [-3.2, 6.64, 25.9], [-1.13, 1.17, 27.39], [-1.02, 5.83, 27.62], [-3.36, 3.94, 28.25], [-0.66, 14.08, 41.3], [-2.43, 3.12, 40.98], [6.43, 8.32, 41.58], [-2.43, 12.45, 40.51], [-0.66, 0.94, 39.41], [-0.66, 13.01, 38.59], [-2.44, 2.76, 38.53], [6.43, 7.23, 37.92], [-0.66, 3.22, 36.66], [8.2, 7.62, 36.0], [-0.66, 12.64, 35.99], [6.43, 9.42, 35.32], [-2.44, 13.05, 34.07], [-0.66, 2.23, 33.4], [8.2, 7.26, 33.42], [-0.67, 11.64, 32.71], [6.39, 7.65, 31.54], [-2.51, 12.0, 30.81], [-0.68, 1.84, 30.79], [-0.7, 13.81, 30.26], [-5.98, 6.47, 41.3], [1.11, 3.12, 40.98], [-7.75, 8.32, 41.58], [1.11, 12.45, 40.51], [-5.98, 8.55, 39.41], [-5.98, 5.39, 38.59], [1.11, 2.76, 38.53], [-7.75, 7.23, 37.92], [2.88, 3.22, 36.66], [-5.98, 7.62, 36.0], [2.88, 12.64, 35.99], [1.11, 1.81, 35.32], [1.11, 13.05, 34.07], [-5.98, 9.84, 33.4], [-5.98, 7.26, 33.42], [2.89, 11.64, 32.71], [-7.75, 7.66, 31.52], [1.11, 12.01, 30.77], [-5.96, 9.45, 30.79], [-5.94, 6.2, 30.26], [-2.43, 6.47, 41.3], [-4.21, 10.73, 40.98], [-4.21, 8.32, 41.58], [-4.21, 4.84, 40.51], [-2.44, 8.55, 39.41], [-2.43, 5.39, 38.59], [-4.21, 10.37, 38.53], [-4.21, 7.23, 37.92], [-2.44, 10.83, 36.66], [-2.43, 7.62, 36.0], [-2.44, 5.03, 35.99], [-4.21, 9.42, 35.32], [-4.2, 5.44, 34.07], [-2.44, 9.85, 33.4], [-2.43, 7.27, 33.44], [-2.41, 4.05, 32.71], [-4.16, 7.65, 31.54], [-4.14, 4.39, 30.81], [-2.41, 9.44, 30.8], [-2.36, 6.24, 30.23], [4.66, 6.47, 41.3], [2.89, 10.73, 40.98], [2.89, 8.32, 41.58], [2.89, 4.84, 40.51], [4.66, 8.55, 39.41], [4.66, 5.39, 38.59], [2.88, 10.37, 38.53], [2.88, 7.23, 37.92], [4.66, 10.83, 36.66], [4.66, 7.62, 36.0], [4.66, 5.03, 35.99], [2.88, 9.42, 35.32], [2.89, 5.45, 34.09], [4.66, 9.85, 33.4], [4.65, 7.27, 33.44], [4.63, 4.05, 32.71], [2.86, 7.68, 31.56], [2.71, 4.42, 30.83], [4.63, 9.44, 30.8], [4.58, 6.24, 30.23], [1.11, 6.47, 41.3], [-0.66, 10.73, 40.98], [-0.66, 8.32, 41.58], [-0.66, 4.84, 40.51], [1.11, 8.55, 39.41], [1.11, 5.39, 38.59], [-0.66, 10.37, 38.53], [-0.66, 7.23, 37.92], [1.11, 10.83, 36.66], [1.11, 7.62, 36.0], [1.11, 5.03, 35.99], [-0.66, 9.42, 35.32], [-0.67, 5.45, 34.09], [1.11, 9.85, 33.41], [1.11, 7.27, 33.44], [1.11, 4.05, 32.8], [-0.64, 7.68, 31.56], [-0.49, 4.42, 30.83], [1.11, 9.45, 30.81], [1.11, 6.41, 30.02]], "largest_force_eV_per_A": 0.047}, "run_times": ["structure search with the learned potential PET-MAD and D3 (220 atoms): 207 s on 16 vCPUs (AMD EPYC).", "r²SCAN+rVV10 potentials and edges of a bulk crystal in our DFT code (12 atoms): 7 s on 16 vCPUs (AMD EPYC).", "HSE06 band edges of a bulk crystal in our DFT code (12 atoms): 12 s on 16 vCPUs (AMD EPYC).", "r²SCAN+rVV10 relaxation of a slab in our DFT code, 3 runs (100 to 220 atoms): 282 to 1,941 s each on 16 vCPUs (Intel Xeon).", "r²SCAN+rVV10 single point of a slab in our DFT code (220 atoms): 958 s on 60 vCPUs (Intel Xeon).", "r²SCAN+rVV10 single point of a slab in our DFT code, 2 runs (100 to 120 atoms): 444 to 588 s each on 16 vCPUs (AMD EPYC, Intel Xeon)."]}